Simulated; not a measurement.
{"series": "Ordered monolayers: R = octadecyl; bare α-Al₂O₃(1-102); 4.11 molecules per nm²", "what_changes": "the head", "about": "These values are gathered from the members' own records, and the series may have further members that aren't given here. A pair of members is compared in the methods that have both. The methods disagree on it if two put it in opposite orders, each by more than any stated margin, and it's otherwise too close to tell if one is within that margin. Signs are counted likewise. A percentage is null where the mean size is within the margin. Agreement between methods doesn't show that they're right.", "quantities": [{"quantity": "the energy of the equation, per molecule, in eV", "methods_and_checks": ["Plane-wave PAW DFT in VASP 6.6.1, at 0 K with no vibrations. rev-vdW-DF2 relaxed the structures, and r²SCAN+rVV10, optB88-vdW and BEEF-vdW are single points on those. These calculations missed our marks against measured monolayers, as their changes of work function are off by 69 to 87%, mostly too negative, and their energies are unchecked. A second, harder search of 55 random layers found a packing over 0.1 eV lower for 3 of them, by up to 0.3 eV (16%). It moved their changes of work function, which depend strongly on the packing, by about 0.14 eV (12%) on average, and by up to 1.6 eV."], "members": [{"member": "R–COOH → RCOO* + H*", "rev-vdW-DF2": -4.47, "r²SCAN+rVV10": -4.78, "optB88-vdW": -5.24, "BEEF-vdW": -3.66}, {"member": "R–NH₂ → RNH₂*", "rev-vdW-DF2": -3.22, "r²SCAN+rVV10": -3.41, "optB88-vdW": -3.91, "BEEF-vdW": -2.41}, {"member": "R–OH → RO* + H*", "rev-vdW-DF2": -3.31, "r²SCAN+rVV10": -3.48, "optB88-vdW": -4.0, "BEEF-vdW": -2.56}, {"member": "R–PO(OH)₂ → RPO₃H* + H*", "rev-vdW-DF2": -5.46, "r²SCAN+rVV10": -5.87, "optB88-vdW": -6.24, "BEEF-vdW": -4.52}, {"member": "R–SH → RS* + H*", "rev-vdW-DF2": -2.96, "r²SCAN+rVV10": -3.14, "optB88-vdW": -3.63, "BEEF-vdW": -2.1}, {"member": "R–SO₃H → RSO₃* + H*", "rev-vdW-DF2": -4.77, "r²SCAN+rVV10": -5.16, "optB88-vdW": -5.57, "BEEF-vdW": -3.95}], "agreement": {"margin": 0.1, "all methods": {"on_each_member's_sign": {"agree": 6, "disagree": 0}, "on_each_pair's_order": {"agree": 14, "disagree": 0, "too_close_to_tell": 1}}, "r²SCAN+rVV10 against rev-vdW-DF2": {"on_each_member's_sign": {"agree": 6, "disagree": 0}, "on_each_pair's_order": {"agree": 14, "disagree": 0, "too_close_to_tell": 1}, "mean_difference": -0.275, "mean_absolute_difference_as_percent_of_the_mean_size": 6.8, "mean_absolute_difference_in_changes_between_members_as_percent_of_their_mean_size": 10.6}, "optB88-vdW against rev-vdW-DF2": {"on_each_member's_sign": {"agree": 6, "disagree": 0}, "on_each_pair's_order": {"agree": 14, "disagree": 0, "too_close_to_tell": 1}, "mean_difference": -0.733, "mean_absolute_difference_as_percent_of_the_mean_size": 18.2, "mean_absolute_difference_in_changes_between_members_as_percent_of_their_mean_size": 5.5}, "BEEF-vdW against rev-vdW-DF2": {"on_each_member's_sign": {"agree": 6, "disagree": 0}, "on_each_pair's_order": {"agree": 14, "disagree": 0, "too_close_to_tell": 1}, "mean_difference": 0.832, "mean_absolute_difference_as_percent_of_the_mean_size": 20.6, "mean_absolute_difference_in_changes_between_members_as_percent_of_their_mean_size": 6.1}}}, {"quantity": "the change of work function, in eV", "methods_and_checks": ["Plane-wave PAW DFT in VASP 6.6.1, at 0 K with no vibrations. rev-vdW-DF2 relaxed the structures, and r²SCAN+rVV10, optB88-vdW and BEEF-vdW are single points on those. These calculations missed our marks against measured monolayers, as their changes of work function are off by 69 to 87%, mostly too negative, and their energies are unchecked. A second, harder search of 55 random layers found a packing over 0.1 eV lower for 3 of them, by up to 0.3 eV (16%). It moved their changes of work function, which depend strongly on the packing, by about 0.14 eV (12%) on average, and by up to 1.6 eV."], "members": [{"member": "R–COOH → RCOO* + H*", "rev-vdW-DF2": -1.38, "r²SCAN+rVV10": -1.37, "optB88-vdW": -1.38, "BEEF-vdW": -1.29}, {"member": "R–NH₂ → RNH₂*", "rev-vdW-DF2": -2.17, "r²SCAN+rVV10": -2.17, "optB88-vdW": -2.18, "BEEF-vdW": -2.16}, {"member": "R–OH → RO* + H*", "rev-vdW-DF2": -0.51, "r²SCAN+rVV10": -0.46, "optB88-vdW": -0.51, "BEEF-vdW": -0.41}, {"member": "R–PO(OH)₂ → RPO₃H* + H*", "rev-vdW-DF2": -1.15, "r²SCAN+rVV10": -1.1, "optB88-vdW": -1.15, "BEEF-vdW": -1.07}, {"member": "R–SH → RS* + H*", "rev-vdW-DF2": 0.22, "r²SCAN+rVV10": 0.31, "optB88-vdW": 0.23, "BEEF-vdW": 0.32}, {"member": "R–SO₃H → RSO₃* + H*", "rev-vdW-DF2": -1.16, "r²SCAN+rVV10": -1.1, "optB88-vdW": -1.15, "BEEF-vdW": -1.06}], "agreement": {"margin": 0.3, "all methods": {"on_each_member's_sign": {"agree": 5, "disagree": 0, "too_close_to_tell": 1}, "on_each_pair's_order": {"agree": 12, "disagree": 0, "too_close_to_tell": 3}}, "r²SCAN+rVV10 against rev-vdW-DF2": {"on_each_member's_sign": {"agree": 5, "disagree": 0, "too_close_to_tell": 1}, "on_each_pair's_order": {"agree": 12, "disagree": 0, "too_close_to_tell": 3}, "mean_difference": 0.0433, "mean_absolute_difference_as_percent_of_the_mean_size": 3.9, "mean_absolute_difference_in_changes_between_members_as_percent_of_their_mean_size": 4.1}, "optB88-vdW against rev-vdW-DF2": {"on_each_member's_sign": {"agree": 5, "disagree": 0, "too_close_to_tell": 1}, "on_each_pair's_order": {"agree": 12, "disagree": 0, "too_close_to_tell": 3}, "mean_difference": 0.00167, "mean_absolute_difference_as_percent_of_the_mean_size": 0.5, "mean_absolute_difference_in_changes_between_members_as_percent_of_their_mean_size": 0.9}, "BEEF-vdW against rev-vdW-DF2": {"on_each_member's_sign": {"agree": 5, "disagree": 0, "too_close_to_tell": 1}, "on_each_pair's_order": {"agree": 12, "disagree": 0, "too_close_to_tell": 3}, "mean_difference": 0.08, "mean_absolute_difference_as_percent_of_the_mean_size": 7.3, "mean_absolute_difference_in_changes_between_members_as_percent_of_their_mean_size": 3.6}}}]}